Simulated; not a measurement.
{"material": "Pnma NiSi(001) on F-43m ZnSe(110)", "family": "metals on semiconductors and insulators", "design": {"substrate": "ZnSe", "film": "NiSi", "fit": 1}, "method": "One abrupt interface between two stoichiometric slabs in vacuum, at 0 K, with the film strained to the substrate. Indices are on the axes of each space group's standard setting. Each crystal was relaxed beforehand in r²SCAN+rVV10 in VASP. The learned potential PET-MAD ranked its faces and endings, and with D3 chose the arrangement, and but for magnetic metals and some other magnets set the film's thinning and inner displacements and each slab's far face, which DFT holds as they are. r²SCAN+rVV10 in our DFT code (PAW, 480 eV, dipole correction) relaxed up to 6 Å on each side of the interface, and the same atoms of each slab alone, for up to three pairs of endings. The values are those of the pair with the highest work of separation less the cost of its two cuts, which is the potential's less what the bare slabs gain in DFT. Band edges are those of the unstrained bulk crystals in HSE06, plus any spin–orbit shift from r²SCAN in VASP, lined up by the atoms' potentials in each slab's middle, and followed to the interface along any field there.", "check_against_measurements": {"summary": "The barriers were compared with published measurements on 249 pairs, whatever face was measured and with a pair's two barriers related by its measured gap, and were 0.45 eV off for electrons and 0.53 for holes (root mean square), with the largest misses on wide gaps. Their differences between two substrates under one metal beat predicting none, though for electrons only narrowly without the gaps of over 5 eV, but those between two metals on one substrate didn't: they were 0.44 eV off against 0.38, though 70% of those measured at 0.2 eV or more had the right sign. The works were compared with those of 62 pairs, mostly from liquid drops on ceramics or glass and then raised by 28% (the median by which the solid metals' calculated surface energies exceed their liquids' measured surface tensions), and were 0.76 J/m² too high on average, most of all on nitrides, SiC and diamond, and their differences were worse than predicting none (1.04 against 0.54 J/m²). The dipole is unchecked. Where two metals' barriers were calculated to differ by 0.65 eV or more, the measured difference was typically a third of that, so a ranking of metals is the calculation's, and may not hold in real contacts. The 25 electron barriers that were calculated at 0.6 eV or less, with 1.5 eV or more for holes, were 0.5 eV too low on average. About a fifth of the library was added after this comparison: most of its magnets, ordered alloys and semimetals, every crystal of over 24 atoms, and those with Pr, Nd or a noble gas. Eleven electron barriers with those metals, seven of them Cr's, were then 0.77 eV off, or 0.43 without Cr on BN, which was 2.2 eV too low. Three more were stopped unfinished.", "properties": {"electron barrier": {"bar": "missed, with an error in a change of substrate of 0.63 eV, against a bar of 0.40 and 1.31 for predicting no change", "least_change_taken_as_resolved": "0.65 eV"}, "hole barrier": {"bar": "missed, with an error in a change of substrate of 0.80 eV, against a bar of 0.40 and 1.71 for predicting no change", "least_change_taken_as_resolved": "0.8 eV"}}, "failed": {"a barrier's change between two metals on one substrate": "an error of 0.44 eV, against a bar of 0.40 and 0.38 for predicting no change", "work of separation": "an error in a change of 1.04 J/m², against a bar of 0.45 and 0.54 for predicting no change"}}, "known_limit": "Against measurements of liquid metals on crystals with a gap, this method's works of separation did worse than predicting no change. They are those of ideal, clean faces, and can be many times the measured ones, above all on diamond, SiC and nitrides. Our DFT code often warns that a k-mesh, which is shifted off Γ, lacks the crystal's symmetry. For 107 bulk crystals with that warning, the HSE06 gaps were within 0.1 eV of VASP's. Its effect on the slabs is untested.", "warnings": ["Nothing tests how far the two crystals would react in time, or whether this interface could be grown. Other faces, endings or oxygen contents can give very different values."], "substrate": {"formula": "ZnSe", "space_group": "F-43m", "lattice_lengths_A": [5.645, 5.645, 5.645], "face": "(110)", "cells_in_the_ending": 1, "outer_planes_before_relaxing": "ZnSe, ZnSe at 2.0 Å", "on_the_relaxed_bare_face": "each element's outermost atom lies at a depth of 0.0 Å for Se and 0.6 Å for Zn", "hse06_gap_eV": 2.34, "r2scan_rvv10_gap_without_spin_orbit_coupling_eV": 1.87, "spin_orbit_coupling_included": true, "bare_ionisation_energy_eV": 6.18, "bare_electron_affinity_eV": 3.83}, "film": {"formula": "NiSi", "space_group": "Pnma", "lattice_lengths_A": [5.109, 3.329, 5.567], "face": "(001)", "cells_in_the_ending": 1, "outer_planes_before_relaxing": "Si, Ni at 0.6 Å, Ni at 1.3 Å, Si at 1.9 Å", "on_the_relaxed_bare_face": "each element's outermost atom lies at a depth of 0.0 Å for Si and 0.6 Å for Ni", "note": "The lattice lengths are the unstrained crystal's, and the bare levels the strained film's.", "bare_work_function_eV": 4.6}, "fit": "4 cells of NiSi(001) on 3 of ZnSe(110), with [010] along [1-1-2], in 67.6 Å² and 140 atoms; the film is strained by +3.9% and −4.3% in the plane and −0.6% along its normal", "values": {"electron_barrier_eV": 1.14, "hole_barrier_eV": 1.2, "work_of_separation_J_per_m2": 1.04, "shortest_distance_across_A": 2.32, "interface_dipole_eV": -0.37}, "standard_errors": {}, "definitions": {"electron_barrier_eV": "The substrate's conduction edge less the Fermi level.", "hole_barrier_eV": "The Fermi level less the substrate's valence edge.", "work_of_separation_J_per_m2": "The energy to part the interface into two relaxed slabs, with the film still strained.", "shortest_distance_across_A": "The shortest distance between an atom of the substrate and one of the film.", "interface_dipole_eV": "How far joining raises the film's levels against the substrate's, from where a common vacuum level puts them."}, "search": ["the learned potential PET-MAD, with D3's dispersion, relaxed 32 placings, and has a work of separation of 1.11 J/m² for this one", "ZnSe ends, before relaxing and in one cell of its face, in ZnSe, ZnSe at 2.0 Å", "NiSi ends, before relaxing and in one cell of its face, in Si, Ni at 0.6 Å, Ni at 1.3 Å, Si at 1.9 Å"], "other_endings": [], "bonding": "shortest distance across 2.32 Å (Si–Se, the film's atom first); contacts within 1.17 times their covalent radii and 0.7 Å of both atoms' shortest: Si–Se 3.0 per nm² at 2.32–2.35 Å, Si–Zn 3.0 per nm² at 2.37–2.65 Å, Ni–Zn 5.9 per nm² at 2.44–2.86 Å, Ni–Se 3.0 per nm² at 2.47–2.74 Å", "structure": {"cell_A": [[3.991, 5.645, 0.0], [-7.983, 5.645, 0.0], [0.0, 0.0, 46.08]], "symbols": "Zn Se Zn Se Zn Se Zn Se Zn Se Zn Se Zn Se Zn Se Zn Se Zn Se Zn Se Zn Se Zn Se Zn Se Zn Se Zn Se Zn Se Zn Se Zn Se Zn Se Zn Se Zn Se Zn Se Zn Se Zn Se Zn Se Zn Se Zn Se Zn Se Zn Se Si Ni Ni Si Si Ni Ni Si Si Ni Ni Si Si Ni Ni Si Si Ni Ni Si Si Ni Ni Si Si Ni Ni Si Si Ni Ni Si Si Ni Ni Si Si Ni Ni Si Si Ni Ni Si Si Ni Ni Si Si Ni Ni Si Si Ni Ni Si Si Ni Ni Si Si Ni Ni Si Si Ni Ni Si Si Ni Ni Si Si Ni Ni Si Si Ni Ni Si", "substrate_atoms": 60, "positions_from_the_learned_potential_A": [[-2.0, 8.88, 7.56], [-3.99, 4.36, 6.93], [-3.99, 5.63, 8.99], [-2.0, 7.05, 9.1], [-1.99, 8.48, 11.09], [-3.99, 9.9, 11.05], [-3.99, 5.64, 13.06], [-2.0, 7.06, 13.06], [-2.0, 8.47, 15.06], [-3.99, 9.88, 15.06], [-3.99, 5.64, 17.06], [-2.0, 7.06, 17.06], [-2.0, 8.47, 19.05], [-3.99, 9.88, 19.05], [-3.96, 5.63, 21.08], [-1.99, 7.09, 21.08], [-1.92, 8.51, 23.09], [-3.97, 9.84, 23.05], [-3.77, 5.41, 25.46], [-1.96, 7.15, 25.1], [1.99, 3.24, 7.56], [-3.99, 10.0, 6.93], [-3.99, 11.28, 8.99], [-5.99, 7.05, 9.1], [2.0, 2.83, 11.09], [0.0, 4.25, 11.05], [0.0, 0.0, 13.06], [-5.99, 7.06, 13.06], [2.0, 2.82, 15.06], [0.0, 4.23, 15.06], [0.0, 0.0, 17.06], [-5.99, 7.06, 17.06], [2.0, 2.82, 19.05], [0.0, 4.23, 19.05], [-3.99, 11.28, 21.05], [-5.98, 7.02, 21.03], [2.01, 2.84, 22.96], [-0.02, 4.16, 22.9], [-4.15, 10.94, 25.23], [-6.06, 6.94, 24.86], [-2.0, 3.24, 7.56], [-0.0, 4.36, 6.93], [0.0, 5.63, 8.99], [2.0, 7.05, 9.1], [-1.99, 2.83, 11.09], [-3.99, 4.25, 11.05], [0.0, 5.64, 13.06], [-2.0, 1.41, 13.06], [-2.0, 2.82, 15.06], [-3.99, 4.23, 15.06], [0.0, 5.64, 17.06], [2.0, 7.06, 17.06], [-2.0, 2.82, 19.05], [-3.99, 4.23, 19.05], [-0.03, 5.67, 20.99], [1.98, 7.03, 21.01], [-2.07, 2.87, 22.92], [-3.97, 4.32, 23.17], [-0.12, 5.56, 24.82], [1.96, 6.87, 24.72], [-0.73, 8.96, 39.15], [-2.89, 8.37, 38.87], [-4.91, 9.8, 38.22], [-2.72, 10.37, 37.83], [-2.29, 7.95, 36.69], [-0.07, 8.49, 36.22], [-2.08, 9.92, 35.56], [-4.31, 9.38, 35.02], [-0.74, 8.97, 34.02], [-2.98, 8.43, 33.47], [-4.98, 9.85, 32.81], [-2.74, 10.38, 32.26], [-2.33, 7.96, 31.26], [-0.12, 8.51, 30.73], [-2.08, 9.94, 30.03], [-4.29, 9.34, 29.55], [-0.77, 8.99, 28.47], [-3.05, 8.22, 27.99], [-4.83, 9.91, 27.35], [-2.66, 10.32, 27.48], [3.26, 6.14, 39.15], [1.1, 5.55, 38.87], [-0.92, 6.98, 38.22], [1.27, 7.55, 37.83], [1.7, 5.13, 36.69], [3.92, 5.67, 36.22], [1.91, 7.1, 35.56], [-0.32, 6.56, 35.02], [3.25, 6.15, 34.02], [1.01, 5.61, 33.47], [-0.98, 7.02, 32.81], [1.25, 7.56, 32.26], [1.69, 5.12, 31.25], [-0.06, 0.05, 30.72], [1.91, 7.08, 30.12], [-0.31, 6.57, 29.51], [3.18, 6.17, 28.52], [1.01, 5.61, 28.0], [-0.88, 7.09, 27.31], [-2.62, 1.91, 26.88], [-2.73, 6.14, 39.15], [-4.89, 5.55, 38.87], [-6.9, 6.98, 38.22], [-4.72, 7.55, 37.83], [-4.28, 5.13, 36.69], [-2.06, 5.67, 36.22], [-4.07, 7.1, 35.56], [-6.31, 6.56, 35.02], [-2.74, 6.15, 34.02], [-4.98, 5.61, 33.47], [-6.97, 7.02, 32.81], [-4.73, 7.56, 32.26], [-4.3, 5.15, 31.27], [-2.05, 5.69, 30.72], [-4.06, 7.06, 30.08], [-6.26, 6.56, 29.47], [-2.59, 6.05, 28.49], [-4.78, 5.78, 27.88], [-7.03, 6.9, 27.28], [-5.0, 7.79, 26.78], [1.26, 3.32, 39.15], [-0.89, 2.73, 38.87], [-2.91, 4.16, 38.22], [-0.73, 4.72, 37.83], [-0.29, 2.3, 36.69], [1.93, 2.85, 36.22], [-0.08, 4.27, 35.56], [-2.32, 3.73, 35.02], [1.25, 3.32, 34.02], [-0.98, 2.79, 33.47], [-2.98, 4.2, 32.81], [-0.74, 4.74, 32.26], [-0.31, 2.33, 31.25], [1.91, 2.84, 30.67], [-0.05, 4.26, 30.05], [-2.32, 3.71, 29.61], [1.26, 3.35, 28.33], [-0.94, 2.76, 28.13], [-2.94, 4.08, 27.4], [-0.78, 4.65, 26.93]], "relaxed_positions_A": [[-2.0, 8.88, 7.56], [-3.99, 4.36, 6.93], [-3.99, 5.63, 8.99], [-2.0, 7.05, 9.1], [-1.99, 8.48, 11.09], [-3.99, 9.9, 11.05], [-3.99, 5.64, 13.06], [-2.0, 7.06, 13.06], [-2.0, 8.47, 15.06], [-3.99, 9.88, 15.06], [-3.99, 5.64, 17.06], [-2.0, 7.06, 17.06], [-2.0, 8.47, 19.05], [-3.99, 9.88, 19.05], [-3.95, 5.64, 21.08], [-1.99, 7.11, 21.09], [-1.9, 8.52, 23.12], [-3.94, 9.88, 23.07], [-3.65, 5.35, 25.48], [-1.91, 7.15, 25.13], [1.99, 3.24, 7.56], [-3.99, 10.0, 6.93], [-3.99, 11.28, 8.99], [-5.99, 7.05, 9.1], [2.0, 2.83, 11.09], [0.0, 4.25, 11.05], [0.0, 0.0, 13.06], [-5.99, 7.06, 13.06], [2.0, 2.82, 15.06], [0.0, 4.23, 15.06], [0.0, 0.0, 17.06], [-5.99, 7.06, 17.06], [2.0, 2.82, 19.05], [0.0, 4.23, 19.05], [-3.97, 11.28, 21.06], [-5.95, 7.02, 21.01], [2.05, 2.86, 22.94], [-0.01, 4.12, 22.8], [-4.18, 10.99, 25.27], [-5.99, 6.99, 24.87], [-2.0, 3.24, 7.56], [-0.0, 4.36, 6.93], [0.0, 5.63, 8.99], [2.0, 7.05, 9.1], [-1.99, 2.83, 11.09], [-3.99, 4.25, 11.05], [0.0, 5.64, 13.06], [-2.0, 1.41, 13.06], [-2.0, 2.82, 15.06], [-3.99, 4.23, 15.06], [0.0, 5.64, 17.06], [2.0, 7.06, 17.06], [-2.0, 2.82, 19.05], [-3.99, 4.23, 19.05], [-0.03, 5.7, 20.97], [1.99, 7.02, 20.99], [-2.06, 2.85, 22.91], [-3.94, 4.33, 23.16], [-0.13, 5.46, 24.76], [1.93, 6.87, 24.75], [-0.74, 8.95, 39.26], [-2.9, 8.36, 38.97], [-4.92, 9.79, 38.33], [-2.73, 10.36, 37.93], [-2.29, 7.94, 36.79], [-0.07, 8.48, 36.32], [-2.08, 9.91, 35.66], [-4.32, 9.37, 35.12], [-0.75, 8.96, 34.12], [-2.99, 8.42, 33.57], [-4.98, 9.83, 32.91], [-2.74, 10.37, 32.36], [-2.34, 7.95, 31.35], [-0.11, 8.48, 30.83], [-2.08, 9.9, 30.17], [-4.3, 9.36, 29.6], [-0.79, 9.01, 28.56], [-3.09, 8.24, 28.03], [-4.85, 9.92, 27.43], [-2.64, 10.27, 27.3], [3.25, 6.13, 39.26], [1.1, 5.54, 38.97], [-0.92, 6.97, 38.33], [1.26, 7.54, 37.93], [1.7, 5.11, 36.79], [3.92, 5.66, 36.32], [1.91, 7.08, 35.66], [-0.33, 6.54, 35.12], [3.24, 6.14, 34.12], [1.01, 5.6, 33.57], [-0.99, 7.01, 32.91], [1.25, 7.55, 32.36], [1.68, 5.11, 31.34], [-0.06, 0.04, 30.81], [1.9, 7.08, 30.21], [-0.31, 6.56, 29.56], [3.15, 6.17, 28.6], [0.98, 5.59, 28.05], [-0.92, 7.09, 27.39], [-2.67, 1.91, 26.91], [-2.73, 6.13, 39.26], [-4.89, 5.54, 38.97], [-6.91, 6.97, 38.33], [-4.72, 7.54, 37.93], [-4.29, 5.11, 36.79], [-2.07, 5.66, 36.32], [-4.08, 7.08, 35.66], [-6.31, 6.54, 35.12], [-2.74, 6.14, 34.12], [-4.98, 5.6, 33.57], [-6.98, 7.01, 32.91], [-4.74, 7.55, 32.36], [-4.31, 5.14, 31.35], [-2.06, 5.68, 30.81], [-4.06, 7.05, 30.14], [-6.27, 6.52, 29.52], [-2.62, 6.06, 28.55], [-4.81, 5.78, 27.89], [-7.05, 6.89, 27.39], [-5.05, 7.81, 26.82], [1.26, 3.31, 39.26], [-0.9, 2.72, 38.97], [-2.92, 4.15, 38.33], [-0.73, 4.71, 37.93], [-0.3, 2.29, 36.79], [1.92, 2.84, 36.32], [-0.09, 4.26, 35.66], [-2.32, 3.72, 35.12], [1.25, 3.31, 34.12], [-0.99, 2.78, 33.57], [-2.99, 4.19, 32.91], [-0.75, 4.72, 32.36], [-0.32, 2.33, 31.34], [1.92, 2.82, 30.75], [-0.06, 4.25, 30.14], [-2.34, 3.72, 29.64], [1.22, 3.36, 28.4], [-0.98, 2.76, 28.17], [-2.97, 4.11, 27.46], [-0.81, 4.65, 26.88]], "largest_force_eV_per_A": 0.059}, "run_times": ["structure search with the learned potential PET-MAD and D3 (140 atoms): 188 s on 16 vCPUs (Intel Xeon).", "r²SCAN+rVV10 potentials and edges of a bulk crystal in our DFT code (2 atoms): 5 s on 16 vCPUs (Intel Xeon).", "HSE06 band edges of a bulk crystal in our DFT code (2 atoms): 6 s on 16 vCPUs (AMD EPYC).", "r²SCAN+rVV10 relaxation of a slab in our DFT code, 3 runs (60 to 140 atoms): 21 to 234 s each on 16 vCPUs (AMD EPYC).", "r²SCAN+rVV10 single point of a slab in our DFT code, 3 runs (60 to 140 atoms): 80 to 427 s each on 16 vCPUs (AMD EPYC)."]}